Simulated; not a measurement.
{"material": "Fd-3m LiZn(100) on P4/nmm ThOTe(001)", "family": "metals on semiconductors and insulators", "design": {"substrate": "ThOTe", "film": "LiZn", "fit": 1}, "method": "One abrupt interface between two stoichiometric slabs in vacuum, at 0 K, with the film strained to the substrate. Indices are on the axes of each space group's standard setting. Each crystal was relaxed beforehand in r²SCAN+rVV10 in VASP. The learned potential PET-MAD ranked its faces and endings, and with D3 chose the arrangement, and but for magnetic metals and some other magnets set the film's thinning and inner displacements and each slab's far face, which DFT holds as they are. r²SCAN+rVV10 in our DFT code (PAW, 480 eV, dipole correction) relaxed up to 6 Å on each side of the interface, and the same atoms of each slab alone, for up to three pairs of endings. The values are those of the pair with the highest work of separation less the cost of its two cuts, which is the potential's less what the bare slabs gain in DFT. Band edges are those of the unstrained bulk crystals in HSE06, plus any spin–orbit shift from r²SCAN in VASP, lined up by the atoms' potentials in each slab's middle, and followed to the interface along any field there.", "check_against_measurements": {"summary": "The barriers were compared with published measurements on 249 pairs, whatever face was measured and with a pair's two barriers related by its measured gap, and were 0.45 eV off for electrons and 0.53 for holes (root mean square), with the largest misses on wide gaps. Their differences between two substrates under one metal beat predicting none, though for electrons only narrowly without the gaps of over 5 eV, but those between two metals on one substrate didn't: they were 0.44 eV off against 0.38, though 70% of those measured at 0.2 eV or more had the right sign. The works were compared with those of 62 pairs, mostly from liquid drops on ceramics or glass and then raised by 28% (the median by which the solid metals' calculated surface energies exceed their liquids' measured surface tensions), and were 0.76 J/m² too high on average, most of all on nitrides, SiC and diamond, and their differences were worse than predicting none (1.04 against 0.54 J/m²). The dipole is unchecked. Where two metals' barriers were calculated to differ by 0.65 eV or more, the measured difference was typically a third of that, so a ranking of metals is the calculation's, and may not hold in real contacts. The 25 electron barriers that were calculated at 0.6 eV or less, with 1.5 eV or more for holes, were 0.5 eV too low on average. About a fifth of the library was added after this comparison: most of its magnets, ordered alloys and semimetals, every crystal of over 24 atoms, and those with Pr, Nd or a noble gas. Eleven electron barriers with those metals, seven of them Cr's, were then 0.77 eV off, or 0.43 without Cr on BN, which was 2.2 eV too low. Three more were stopped unfinished.", "properties": {"electron barrier": {"bar": "missed, with an error in a change of substrate of 0.63 eV, against a bar of 0.40 and 1.31 for predicting no change", "least_change_taken_as_resolved": "0.65 eV"}, "hole barrier": {"bar": "missed, with an error in a change of substrate of 0.80 eV, against a bar of 0.40 and 1.71 for predicting no change", "least_change_taken_as_resolved": "0.8 eV"}}, "failed": {"a barrier's change between two metals on one substrate": "an error of 0.44 eV, against a bar of 0.40 and 0.38 for predicting no change", "work of separation": "an error in a change of 1.04 J/m², against a bar of 0.45 and 0.54 for predicting no change"}}, "known_limit": "Against measurements of liquid metals on crystals with a gap, this method's works of separation did worse than predicting no change. They are those of ideal, clean faces, and can be many times the measured ones, above all on diamond, SiC and nitrides.", "warnings": ["Nothing tests how far the two crystals would react in time, or whether this interface could be grown. Other faces, endings or oxygen contents can give very different values."], "caution": "Some of these results are doubtful; see the notes after them.", "substrate": {"formula": "ThOTe", "space_group": "P4/nmm", "lattice_lengths_A": [4.131, 4.131, 7.666], "face": "(001)", "cells_in_the_ending": 1, "outer_planes_before_relaxing": "Te, Th at 1.5 Å, O₂ at 2.8 Å", "on_the_relaxed_bare_face": "each element's outermost atom lies at a depth of 0.0 Å for Te, 1.6 Å for Th and 2.9 Å for O", "hse06_gap_eV": 0.54, "r2scan_rvv10_gap_without_spin_orbit_coupling_eV": 0.61, "spin_orbit_coupling_included": true, "bare_ionisation_energy_eV": 5.44, "bare_electron_affinity_eV": 4.9}, "film": {"formula": "LiZn", "space_group": "Fd-3m", "lattice_lengths_A": [6.076, 6.076, 6.076], "face": "(100)", "cells_in_the_ending": 1, "outer_planes_before_relaxing": "LiZn, LiZn at 1.5 Å", "on_the_relaxed_bare_face": "each element's outermost atom lies at a depth of 0.0 Å for Li and 0.5 Å for Zn", "note": "The lattice lengths are the unstrained crystal's, and the bare levels the strained film's.", "bare_work_function_eV": 3.38}, "fit": "1 cell of LiZn(100) on 1 of ThOTe(001), with [01-1] along [100], in 17.1 Å² and 34 atoms; the film is strained by −3.9% and −3.9% in the plane and +6.4% along its normal", "values": {"electron_barrier_eV": -0.41, "hole_barrier_eV": 0.95, "work_of_separation_J_per_m2": 0.75, "shortest_distance_across_A": 2.78, "interface_dipole_eV": -1.11}, "standard_errors": {"electron_barrier_eV": 0.41, "hole_barrier_eV": 0.41, "interface_dipole_eV": 0.41}, "definitions": {"electron_barrier_eV": "The substrate's conduction edge less the Fermi level.", "hole_barrier_eV": "The Fermi level less the substrate's valence edge.", "work_of_separation_J_per_m2": "The energy to part the interface into two relaxed slabs, with the film still strained.", "shortest_distance_across_A": "The shortest distance between an atom of the substrate and one of the film.", "interface_dipole_eV": "How far joining raises the film's levels against the substrate's, from where a common vacuum level puts them.", "standard_errors": "Rough allowances for tied endings, a field in a slab, charge in r²SCAN's bands or a semimetal's gap on the k-mesh. They aren't statistical, and leave out the method's own error."}, "search": ["the learned potential PET-MAD, with D3's dispersion, relaxed 32 placings, and has a work of separation of 1.00 J/m² for this one", "ThOTe ends, before relaxing and in one cell of its face, in Te, Th at 1.5 Å, O₂ at 2.8 Å", "LiZn ends, before relaxing and in one cell of its face, in LiZn, LiZn at 1.5 Å"], "other_endings": [], "bonding": "shortest distance across 2.78 Å (Li–Te, the film's atom first); contacts within 1.17 times their covalent radii and 0.7 Å of both atoms' shortest: Li–Te 11.7 per nm² at 2.78–2.79 Å, Zn–Te 11.7 per nm² at 3.02–3.03 Å", "structure": {"cell_A": [[4.131, 0.0, 0.0], [0.0, 4.131, 0.0], [0.0, 0.0, 48.0]], "symbols": "Te Th O O Th Te Te Th O O Th Te Te Th O O Th Te Li Zn Li Zn Li Zn Li Zn Li Zn Li Zn Li Zn Li Zn", "substrate_atoms": 18, "positions_from_the_learned_potential_A": [[2.06, 0.0, 6.8], [4.13, 2.06, 8.35], [4.13, 4.13, 9.59], [2.06, 2.07, 9.59], [2.06, 0.0, 10.86], [0.0, 2.07, 12.33], [2.07, 0.0, 14.46], [0.0, 2.07, 15.94], [0.0, 0.0, 17.22], [2.07, 2.07, 17.22], [2.07, 0.0, 18.51], [0.0, 2.07, 19.99], [2.07, 0.0, 22.12], [4.13, 2.07, 23.47], [0.0, 4.13, 24.87], [2.06, 2.06, 24.88], [2.06, 0.0, 25.99], [0.01, 2.06, 27.72], [2.07, 0.02, 41.2], [4.13, 2.09, 40.74], [0.01, 0.02, 39.24], [2.07, 2.09, 39.3], [0.01, 2.09, 37.64], [2.07, 0.02, 37.7], [2.07, 2.09, 36.11], [0.01, 0.02, 36.11], [2.07, 0.02, 34.52], [0.01, 2.09, 34.56], [0.01, 0.02, 33.01], [2.07, 2.09, 32.97], [0.0, 2.09, 31.46], [2.07, 0.02, 31.37], [2.07, 2.08, 29.57], [0.0, 0.02, 29.91]], "relaxed_positions_A": [[2.06, 0.0, 6.8], [4.13, 2.06, 8.35], [4.13, 4.13, 9.59], [2.06, 2.07, 9.59], [2.06, 0.0, 10.86], [0.0, 2.07, 12.33], [2.07, 0.0, 14.46], [0.0, 2.07, 15.94], [0.0, 0.0, 17.22], [2.07, 2.07, 17.22], [2.07, 0.0, 18.51], [0.0, 2.07, 19.99], [2.07, 0.0, 22.12], [4.13, 2.07, 23.51], [0.0, 4.13, 24.88], [2.07, 2.07, 24.89], [2.07, 0.0, 26.07], [0.0, 2.07, 27.72], [2.07, 0.02, 41.27], [4.13, 2.08, 40.81], [0.01, 0.01, 39.31], [2.07, 2.08, 39.37], [0.0, 2.08, 37.71], [2.07, 0.02, 37.76], [2.07, 2.08, 36.18], [0.01, 0.02, 36.18], [2.07, 0.02, 34.56], [0.01, 2.08, 34.58], [0.01, 0.02, 33.02], [2.07, 2.08, 32.99], [0.0, 2.08, 31.53], [2.07, 0.01, 31.37], [2.07, 2.08, 29.59], [0.01, 0.01, 29.94]], "largest_force_eV_per_A": 0.065}, "notes_on_the_results": {"warnings": ["The Fermi level has reached r²SCAN's own conduction band, whose carriers hold it back, so the barriers are less sure. The edges are read just behind the relaxed atoms.", "A negative barrier's size isn't reliable, since the edges were corrected after the charge had settled, and the k-mesh misses the band's extremum. It means that there is little or no barrier, and that the other is about the gap."]}, "run_times": ["structure search with the learned potential PET-MAD and D3 (34 atoms): 87 s on 16 vCPUs (Intel Xeon).", "r²SCAN+rVV10 potentials and edges of a bulk crystal in our DFT code (6 atoms): 5 s on 16 vCPUs (AMD EPYC).", "HSE06 band edges of a bulk crystal in our DFT code (6 atoms): 14 s on 16 vCPUs (AMD EPYC).", "r²SCAN+rVV10 relaxation of a slab in our DFT code, 3 runs (16 to 34 atoms): 40 to 61 s each on 16 vCPUs (AMD EPYC).", "r²SCAN+rVV10 single point of a slab in our DFT code, 3 runs (16 to 34 atoms): 18 to 51 s each on 16 vCPUs (AMD EPYC, Intel Xeon)."]}